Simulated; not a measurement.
{"property": "ideal tensile strength", "host": "TaN", "host_structure": "WC-type", "load": "tension along [2 -1 -1 3]", "series": ["Ideal strengths of WC-type TaN", "The ideal strength of WC-type crystals in tension along [2 -1 -1 3]"], "definition": "The crystal is stretched along [2 -1 -1 3], which is z, with its atoms and the other five stresses relaxed. The x axis is along [0 1 -1 0]. The ideal strength is the first peak of the true stress against the engineering strain, along a path that keeps the cell's periodicity and the symmetry that the load leaves. It is an upper bound for a crystal with no defects, and real ones usually fail far below it.", "method": "r²SCAN, PBEsol and RPBE each relaxed the crystal and followed its own path, in VASP 6.6.1 (a patched build), in a cell of 2 atoms with 9,261 k-points and Methfessel–Paxton smearing of 0.2 eV. All values are from plane waves to 600 eV and the PAW datasets Ta_sv_GW and N_GW_new. Stresses were corrected for the basis's Pulay stress. An optimiser of ours relaxed whatever the load's symmetry leaves free, until what was left should change the stress by about 1% or 0.02 GPa, though a point, even the peak, can be some 6% high where the crystal is about to give way. The highest point was then nudged, within that symmetry, and relaxed again more tightly. A fall of under 2% or 0.12 GPa isn't counted as a peak. The peak is the highest calculated point, so its strain can be off by half a step, and its stress can be about 2% low. The runs had no spin, and at the highest stress a start from parallel moments found no lower state. r²SCAN's path was tested near its highest stress, and further back if it was unstable there. The test took the phonons by finite displacements (Phonopy), at the 16 wavevectors of a supercell of 32 atoms with 216 k-points, and long waves in every direction from the elastic constants under that stress. It misses instabilities at other wavevectors, and any that has healed by that strain. Wavevectors are in the conventional cell's reciprocal vectors. There is no spin–orbit coupling, zero-point motion or temperature.", "known_errors": "On the cases calculated so far, the main method missed its check against published measurements, most of them taken from abstracts or at second hand: the limit in tension should be at least the strength of the best whiskers, nanowires and sheets, and was 2.4 times that at the median of 31 axes. But it was over 10% below in 5, mostly fcc metals along [1 1 0], whose measurements are themselves doubtful. Over all, the order was right in 84% of the pairs whose measurements differ by over 30%. In a sample of cases, a finer k-mesh with less smearing moved most peaks by under 1%, but several metals' by up to 7%. Where a curve pauses, the mesh can also decide whether that pause counts as the first peak, and so change the value severalfold. Single points in a second code, our DFT code, on the same structures gave most peak stresses within 2%, and all over 1 GPa within 6%. A metal's first slope is less certain than its peak. ", "peak_stress_GPa": {"r2SCAN": 48.8, "PBEsol": 48.8, "RPBE": 42.2}, "agreement": "The methods span 6.6 GPa, or 14% of their mean size.", "strain_at_the_peak_percent": {"r2SCAN": 17.5, "PBEsol": 17.5, "RPBE": 17.5}, "how_the_path_ends": {"r2SCAN, PBEsol and RPBE": "The stress passes through a smooth peak."}, "earlier_instability": "In r²SCAN the path becomes unstable at very roughly 13.1% strain and 46.0 GPa, which is 94% of its highest stress, by a long elastic wave that runs along about (1, 0, 0) in x, y and z and moves the atoms along (0, -0.2, -1). The tests place it only between 45.4 and 48.0 GPa. Beyond that the crystal would leave this path. It may fail there, or turn into a less symmetric form that carries more, which wasn't followed.", "peak_stress_over_modulus_under_this_load_r2SCAN": 0.079, "unstrained_crystal": {"space_group": "P-6m2 (187)", "conventional_cell_to_which_the_indices_refer": {"r2SCAN": {"a_ang": 2.936, "c_ang": 2.885, "gamma": 120.0}, "PBEsol": {"a_ang": 2.925, "c_ang": 2.872, "gamma": 120.0}, "RPBE": {"a_ang": 2.964, "c_ang": 2.913, "gamma": 120.0}}, "modulus_under_this_load_from_the_elastic_constants_r2SCAN_GPa": 616, "the_same_from_a_parabola_through_the_path's_first_three_points_r2SCAN_GPa": 616, "structure_r2SCAN": {"cell_ang": [[0.0, -2.058, 2.094], [2.543, 1.029, -1.047], [0.0, 2.058, 2.022]], "atoms_ang": ["Ta 0.000 0.000 0.000", "N 1.695 1.029 1.011"]}}, "path_r2SCAN": {"columns": ["strain_percent", "stress_GPa", "energy_meV_per_atom", "volume_change_percent", "strain_along_x_percent", "strain_along_y_percent", "the_Ta–N_bond_that_stretches_most_ang"], "rows": ["0.0 | -0.02 | 0.0 | 0.0 | 0.0 | 0.0 | 2.226", "1.0 | 5.93 | 2.0 | 0.6 | -0.2 | -0.2 | 2.244", "2.5 | 14.0 | 12.0 | 1.4 | -0.5 | -0.6 | 2.272", "5.0 | 25.5 | 44.9 | 2.9 | -0.9 | -1.1 | 2.32", "7.5 | 34.3 | 94.2 | 4.3 | -1.3 | -1.7 | 2.37", "10.0 | 41.0 | 155.7 | 5.8 | -1.7 | -2.2 | 2.42", "12.5 | 45.4 | 225.5 | 7.2 | -2.0 | -2.8 | 2.471", "15.0 | 48.0 | 300.2 | 8.6 | -2.4 | -3.2 | 2.523", "17.5 | 48.8 | 376.8 | 9.9 | -2.8 | -3.8 | 2.575", "20.0 | 48.1 | 452.7 | 11.1 | -3.2 | -4.4 | 2.627", "22.5 | 46.1 | 525.7 | 12.1 | -3.7 | -4.9 | 2.68"]}, "tests_of_stability_r2SCAN": {"columns": ["strain_percent", "lowest_phonon", "stiffness_of_the_softest_long_wave_GPa"], "rows": ["10.0 | 3.47 THz at q = (0, 0, 0.5) | 107.4", "12.5 | 2.70 THz at q = (0, 0.5, 0) | 27.0", "15.0 | 1.38i THz at q = (0, 0.5, 0) | -91.2"]}, "path_PBEsol_strain_percent_and_stress_GPa": "0.0 0.02; 1.0 5.99; 2.5 14.1; 5.0 25.7; 7.5 34.6; 10.0 41.3; 12.5 45.7; 15.0 48.2; 17.5 48.8; 20.0 47.8", "path_RPBE_strain_percent_and_stress_GPa": "0.0 -0.01; 1.0 5.28; 2.5 12.5; 5.0 22.6; 7.5 30.4; 10.0 36.2; 12.5 39.8; 15.0 41.9; 17.5 42.2; 20.0 41.4; 22.5 38.6", "at_the_highest_stress_r2SCAN": {"space_group": "C2 (5)", "stresses_xx_yy_zz_yz_xz_xy_GPa_tension_positive": [-0.03, 0.03, 48.8, 0.01, 0.0, 0.0], "bonds_in_the_cell_with_their_lengths_unstrained_and_here_ang": ["2 Ta–N: 2.23 to 2.57", "2 Ta–N: 2.23 to 2.20", "2 Ta–N: 2.23 to 2.17"], "structure": {"cell_ang": [[0.0, -1.98, 2.513], [2.471, 0.99, -1.257], [0.0, 1.98, 2.323]], "atoms_ang": ["Ta 0.031 0.000 0.000", "N 1.617 0.990 1.161"]}}, "run_times": ["r²SCAN relaxation of the crystal, in VASP (2 atoms): 229 s on 16 vCPUs (AMD EPYC).", "r²SCAN relaxations along the path, in VASP, 3 runs (2 atoms): 455 to 1,299 s each on 16 vCPUs (AMD EPYC).", "r²SCAN single point at the peak, and a trial of moments, in VASP (2 atoms): 650 s on 16 vCPUs (AMD EPYC).", "r²SCAN phonons and stiffness of the unstrained crystal, in VASP (32 atoms): 5,324 s on 32 vCPUs (AMD EPYC).", "r²SCAN phonons and stiffness of the strained crystal, in VASP, 3 runs (32 atoms): 7,063 to 12,125 s each on 32 vCPUs (AMD EPYC, Intel Xeon).", "PBEsol relaxation of the crystal, in VASP (2 atoms): 56 s on 16 vCPUs (AMD EPYC).", "PBEsol relaxations along the path, in VASP (2 atoms): 956 s on 16 vCPUs (AMD EPYC).", "RPBE relaxation of the crystal, in VASP (2 atoms): 53 s on 16 vCPUs (AMD EPYC).", "RPBE relaxations along the path, in VASP (2 atoms): 1,318 s on 16 vCPUs (AMD EPYC)."]}